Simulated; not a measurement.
{"formula": "SrLa4", "space_group": "I4/mmm", "property": "relaxed structure and formation energy", "method": {"name": "r²SCAN", "program": "dft", "known_error": "On alloys and other crystals with few anions or none in our tests, it missed measured formation enthalpies by 0.05 eV per atom and volumes by 1.5% on average. Its competing phases and elements may have used any of our builds. Put on one zero, their energies agreed within 0.13 meV per atom in nine of ten, but about one magnetic run in fifty ended in another state."}, "notes": ["A learned potential took the relaxation's first steps, and DFT finished it. No distortion of lower symmetry was looked for, except any that an order of spins or orbitals brings, so the crystal may be unstable against one.", "The hull is built from a list of measured and predicted phases of these elements, in the same method. Most of those were relaxed by a learned potential and then loosely by DFT, which in a few left the potential's cell as it was.", "The states at the Fermi level are averaged over about 0.1 eV.", "A label such as La1 counts that element's sites, in the structure's order.", "Our list of phases has no other structure of this formula, so none was compared.", "r²SCAN can give a metal moments that are too large, or that the real one lacks, and can choose the wrong order."], "caution": "Some of these results are doubtful; see the notes after them.", "values": {"formation_energy_eV_per_atom": 0.029, "energy_above_hull_meV_per_atom": 29, "cohesive_energy_eV_per_atom": 3.48, "band_gap_eV": 0.0, "states_at_fermi_level_per_eV_per_atom": 1.07, "unenhanced_sommerfeld_coefficient_mJ_per_K2_per_mol_of_atoms": 2.53, "density_g_per_cm3": 5.1, "volume_Å3_per_atom": 41.9, "magnetic_order": "antiferromagnetic", "kind_of_order_is_decided_in_this_method": true, "net_moment_μB_per_formula_unit": 0.0, "dimensions_of_bonding": 3, "is_polar": false, "nearest_neighbours_Å": {"La–La": 3.75, "Sr–Sr": 3.86}, "neighbours": {"Sr": "4 Sr at 3.86 Å and 8 La at 4.15 Å [cuboctahedron]", "La1": "12 La (4 at 3.75, 4 at 3.81 and 4 at 3.86 Å) [cuboctahedron]", "La2": "8 La (4 at 3.75 and 4 at 3.86 Å) and 4 Sr at 4.15 Å [cuboctahedron]"}, "lowest_mixture_of_other_formulas": [{"formula": "La", "share_of_atoms": 0.8}, {"formula": "Sr", "share_of_atoms": 0.2}], "energy_above_that_mixture_meV_per_atom": 29}, "structure": {"cell": {"a": 3.862, "c": 28.096}, "sites": [["Sr", "2a", 0, 0, 0], ["La", "4e", 0, 0, 0.2026], ["La", "4e", 0, 0, 0.3887]], "relaxed_in": "r²SCAN", "before_relaxation": {"source": "a guess, made by putting other elements into another crystal's structure, and relaxing or resizing it with learned potentials", "space_group": "I4/mmm", "cell": {"a": 3.767, "c": 27.34}, "sites": [["Sr", "2a", 0, 0, 0], ["La", "4e", 0, 0, 0.1972], ["La", "4e", 0, 0, 0.3903]]}}, "notes_on_the_results": {"notes": ["The formation energy is relative to fcc Sr (ferromagnetic in r²SCAN, unlike the real metal; the moments lower that metal by about 8 meV per Sr atom) and double hcp La.", "In its magnetic order, a distortion strains the crystal by up to 0.6% and shifts atoms by up to 0.01 Å, which is averaged out in the structure that is given."]}, "run_times": {"relaxation_and_ground_state": ["The learned potential PET-MAD, first guess at the structure, which DFT may not use (5 atoms): 14 s on 4 vCPUs (Intel Xeon).", "r²SCAN single point, 10 runs: from 8 s (5 atoms, 243 k-points, light settings) to 1.8 min (10 atoms, 100 k-points, spin-polarised, light settings) on 4 vCPUs (Intel Xeon), summing to 7.5 min.", "r²SCAN single point, 4 runs (spin-polarised, light settings): from 11 s (10 atoms, 100 k-points) to 42 s (20 atoms, 128 k-points) on 16 vCPUs (AMD EPYC), summing to 83 s.", "r²SCAN relaxation (5 atoms, 200 k-points, spin-polarised, 7 steps): 1.9 min on 4 vCPUs (Intel Xeon).", "r²SCAN relaxation, 5 runs (spin-polarised): from 7 s (5 atoms, 200 k-points, 2 steps) to 2.2 min (10 atoms, 324 k-points, 2 steps) on 16 vCPUs, summing to 3.7 min.", "r²SCAN single point with band energies (10 atoms, 324 k-points, bands at 172 k-points, spin-polarised): 1.7 min on 16 vCPUs (AMD EPYC).", "Together these used 2.4 vCPU-hours."]}}